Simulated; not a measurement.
{"formula": "CuCm2O4", "space_group": "I4/mmm", "property": "orbital make-up of the electronic states", "method": {"name": "r²SCAN+U (U = 3 eV on Cu), with Löwdin's projections of the states", "program": "our DFT code", "known_error": "In our tests on eleven compounds of Cr to Ni, VASP's U, which acts on other orbitals than our DFT code's, gave the d states 1 to 9 points more of the valence edge, in one made the lowest empty state another band's, and moved the d states' centre up by up to 0.4 eV and the anion's p down by up to 0.6 in the five where those were compared, while another choice of orbitals often changes a share by 10 to 60% of itself."}, "notes": ["Our DFT code projects the states on free atoms' orbitals, made orthogonal by Löwdin's method, and our own script averages over energy, so counts and shares are approximate.", "A shell's centre is the mean energy of the middle 80% of its filled states, over all its element's atoms, and its marks are the means around their 10% and 90% points. Its count includes its share of the bonds, so a formally empty shell has one too.", "What a shell has below the lowest energy that is counted, as in the 2s bands of N, O and F, is left out, so its count can be short.", "Energies are from the Fermi level, and states are counted down to −12 eV. A shell may have gaps between its marks, so its centre is a mean and needn't be a level. Weight in a distant band can pull a mark far out, and the centre too.", "The U lowers the filled states of the shell that it acts on and raises the empty ones, so these figures depend on its size.", "In reality the 5f states of Cm are much changed by spin–orbit coupling and by correlation, which are left out, so their figures are only a rough guide.", "Densities of states are of both spins, and are converged to about 5%, except beside narrow peaks and in dips. Those at the Fermi level are averaged over about 0.1 eV, so beside a steep edge they take in its tail.", "The rest of the states lies in shells that aren't named, such as most elements' outer s, or in no orbital, as between the atoms. Most metals' empty p shells aren't projected on, so their neighbours' counts and shares take in part of that weight.", "The d shell of Cm is wide enough to take in part of the neighbours' states, so its weight in the filled states and at the Fermi level can be too high.", "The remaining notes are on the crystal's structure and ground state.", "Nearly all the compounds of Cm from which the hull is built are copies of like elements' compounds, so a missing competing phase is likelier than usual.", "r²SCAN+U can choose the wrong magnetic order, or give one to a crystal that really has none."], "caution": "The crystal's structure or ground state is in some doubt; see the notes after the results.", "values": {"filled_shells": {"Cu 3d": {"electrons_per_atom": 9.3, "centre_eV": -4.65, "lower_mark_eV": -6.2, "upper_mark_eV": -2.6}, "Cm 6d": {"electrons_per_atom": 1.2, "centre_eV": -3.72, "lower_mark_eV": -5.4, "upper_mark_eV": -1.8}, "Cm 5f": {"electrons_per_atom": 7.1, "centre_eV": -1.33, "lower_mark_eV": -2.8, "upper_mark_eV": -0.6}, "O 2p": {"electrons_per_atom": 4.9, "centre_eV": -3.27, "lower_mark_eV": -5.6, "upper_mark_eV": -1.3}}, "states_at_the_fermi_level_per_eV_per_atom": 0.14, "mean_states_per_eV_per_atom_in_ranges_from_the_fermi_level": {"−1.5 to 0 eV": 1.35, "−0.3 to 0 eV": 0.27, "0 to 0.3 eV": 0.079, "0 to 1.5 eV": 0.086}, "shares_at_the_fermi_level_percent": {"Cm 5f": 37, "O 2p": 31, "Cu 3d": 24, "Cm 6d": 2, "the rest": 7}, "states_at_the_fermi_level_per_eV_per_atom_of_its_element": {"Cu 3d": 0.24, "Cm 6d": 0.008, "Cm 5f": 0.18, "O 2p": 0.078}}, "structure": {"cell": {"a": 3.929, "c": 12.118}, "sites": [["Cu", "2a", 0, 0, 0], ["Cm", "4e", 0, 0, 0.3516], ["O", "4c", 0, 0.5, 0], ["O", "4d", 0, 0.5, 0.25]], "relaxed_in": "r²SCAN+U (U = 3 eV on Cu)", "starting_structure": "a guess, made by putting other elements into another crystal's structure, with its cell estimated from like compounds, by learned potentials and a fit to DFT's volumes"}, "ground_state": {"method": "r²SCAN+U", "program": "our DFT code", "energy_above_hull_meV_per_atom": 0, "magnetic_order": "antiferromagnetic"}, "notes_on_the_results": {"notes": ["Within 1.5 eV of the Fermi level the density of states, per eV and atom and averaged over about 0.1 eV, is highest (3.10) at −1.35 eV. It stays above half of that from −1.48 to −0.88 eV. Within 1.5 eV of the Fermi level it is lowest (0.060) at the upper end of that range.", "The remaining notes are on the crystal's structure and ground state.", "The electrons with a U may settle in several states, and this is the lowest that a search found in this cell.", "The crystal comes out as a metal with its U, which suits insulators: a U favours moments, and an order of charges or orbitals that would open a gap can be missed.", "Spin–orbit coupling takes the ground state's density of states at the Fermi level from 0.14 to 0.27 per eV per atom."]}, "run_times": {"this_property": ["Our DFT code, r²SCAN+U single point with density of states (14 atoms, 7×7×7 k-mesh, 2,028-point k-mesh for the density of states, spin-polarised): 3.6 min on 16 vCPUs (Intel Xeon)."]}}